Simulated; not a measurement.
{"formula": "Sr8CrRh3O16", "space_group": "I-42m", "property": "Bader charges", "method": {"name": "r²SCAN, with Bader's analysis of the density", "program": "our DFT code", "known_error": "In our tests on over 100 crystals, our DFT code's and VASP's mean charges of an element differed by 0.01 e in the median, and by about 0.3 e at most, in perchlorates, where our DFT code's match a calculation with all the electrons."}, "notes": ["Sites are numbered by element in the order of the structure's list, and are given only where an element's atoms differ by 0.05 e or more.", "A Bader charge is not an oxidation state: in a salt it's usually smaller, and in an alloy it also counts how the atoms share the space.", "Our own script averages the atoms' charges, and gives any maximum of the density on a bond between two like atoms of a non-metal or metalloid to those atoms.", "Electrons between the atoms, as in an electride, count as an atom's unless the density has a maximum there.", "The remaining notes are on the crystal's structure and ground state.", "Without a U, r²SCAN can turn an insulating oxide or halide with moments into a metal.", "r²SCAN can give a metal moments that are too large, or that the real one lacks, and can choose the wrong order."], "caution": "The crystal's structure or ground state is in some doubt; see the notes after the results.", "values": {"mean_charges_e": {"Sr": 1.59, "Cr": 2.02, "Rh": 1.6, "O": -1.22}, "charges_of_unlike_sites_e": {"O1": -1.39, "O2": -1.3, "O3": -1.31, "O4": -1.08, "O5": -1.17}, "mean_basin_volumes_Å3": {"Sr": 16.1, "Cr": 6.7, "Rh": 10.4, "O": 13.1}}, "structure": {"cell": {"a": 5.422, "c": 25.613}, "sites": [["Sr", "4e", 0, 0, 0.1743], ["Sr", "4e", 0, 0, 0.3247], ["Sr", "8h", 0, 0.5, 0.0721], ["Cr", "2a", 0, 0, 0], ["Rh", "2b", 0, 0, 0.5], ["Rh", "4d", 0, 0.5, 0.25], ["O", "4e", 0, 0, 0.0776], ["O", "4e", 0, 0, 0.42], ["O", "8h", 0, 0.5, 0.1693], ["O", "8i", 0.2003, 0.2003, 0.2497], ["O", "8i", 0.2455, 0.2455, 0]], "relaxed_in": "r²SCAN", "starting_structure": "a guess, made by putting other elements into another crystal's structure, and relaxing or resizing it with learned potentials"}, "ground_state": {"method": "r²SCAN", "program": "our DFT code", "energy_above_hull_meV_per_atom": 5, "magnetic_order": "ferrimagnetic", "kind_of_order_is_decided_in_this_method": false}, "notes_on_the_results": {"notes": ["The remaining notes are on the crystal's structure and ground state.", "The magnetic order is undecided, since the lowest states are too close to rank with confidence.", "The ground state leaves out spin–orbit coupling, which is strong on Rh, and can change or remove the moments, and with them the order and any gap."]}, "run_times": {"this_property": ["Our DFT code, r²SCAN single point with Bader charges (28 atoms, 256 k-points, spin-polarised): 1.7 min on 16 vCPUs (AMD EPYC)."]}}